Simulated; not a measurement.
{"series": "Core-level shifts of the host's atoms around an interstitial guest in bulk 2H-WS₂", "what_changes": "the guest and the charge, and with them at times the shape or the kind of site", "about": "These values are gathered from the members' own records, and the series may have further members that aren't given here. A pair of members is compared in the methods that have both. The methods disagree on it if two put it in opposite orders, each by more than any stated margin, and it's otherwise too close to tell if one is within that margin. Signs are counted likewise. A percentage is null where the mean size is within the margin. Agreement between methods doesn't show that they're right.", "quantities": [{"quantity": "the W 4f shift of the defect's own W, or else of the one whose bonds it changes most, or if our count of bonds finds none, of the one within 5.5 Å that has the largest initial-state shift, against its own site in the perfect crystal (or, if it's on none, the mean of the sites), in eV", "methods_and_checks": ["Each is a ΔSCF shift in VASP, with a whole core hole, on r²SCAN's structure in a cell of 120 sites, and is positive for a higher binding energy. A small v is a vacancy. This method missed its lab check: r²SCAN's shifts of hosts' atoms were a mean 56% off those measured for the same bonds at surfaces, at interfaces and in films, mostly too large at charged defects and too small at neutral ones, and its shifts of guests were 89% off. That of Si–H in silicon had the wrong sign, and no metal's line was checked."], "members": [{"member": "H_i(+1)", "note": "The W is on or near a site of its own, 1.9 Å from the nearest part of the defect, and has 1 H at 1.85 Å and 6 S at 2.39 to 2.44 Å.", "r²SCAN": 0.83, "HSE06": 0.86, "PBEsol": 0.78}, {"member": "H_i(-1)", "note": "The W is on or near a site of its own, 4.2 Å from the nearest part of the defect, and has 6 S at 2.37 to 2.71 Å. It was chosen for its initial-state shift.", "r²SCAN": -1.06, "HSE06": -1.17, "PBEsol": -0.97}], "agreement": {"margin": 0.1, "all methods": {"on_each_member's_sign": {"agree": 2, "disagree": 0}, "on_each_pair's_order": {"agree": 1, "disagree": 0}}, "HSE06 against r²SCAN": {"on_each_member's_sign": {"agree": 2, "disagree": 0}, "on_each_pair's_order": {"agree": 1, "disagree": 0}, "mean_difference": -0.04, "mean_absolute_difference_as_percent_of_the_mean_size": 7.4, "mean_absolute_difference_in_changes_between_members_as_percent_of_their_mean_size": 7.4}, "PBEsol against r²SCAN": {"on_each_member's_sign": {"agree": 2, "disagree": 0}, "on_each_pair's_order": {"agree": 1, "disagree": 0}, "mean_difference": 0.02, "mean_absolute_difference_as_percent_of_the_mean_size": 7.4, "mean_absolute_difference_in_changes_between_members_as_percent_of_their_mean_size": 7.4}}}, {"quantity": "the S 2p shift of any S that is bonded to H, or else of the defect's own S, or else of the one whose bonds it changes most, or if our count of bonds finds none, of the one within 5.5 Å that has the largest initial-state shift, against its own site in the perfect crystal (or, if it's on none, the mean of the sites), in eV", "methods_and_checks": ["Each is a ΔSCF shift in VASP, with a whole core hole, on r²SCAN's structure in a cell of 120 sites, and is positive for a higher binding energy. A small v is a vacancy. This method missed its lab check: r²SCAN's shifts of hosts' atoms were a mean 56% off those measured for the same bonds at surfaces, at interfaces and in films, mostly too large at charged defects and too small at neutral ones, and its shifts of guests were 89% off. That of Si–H in silicon had the wrong sign, and no metal's line was checked. In our tests on a few gas molecules, the frozen core of this PAW file for S made S 2p shifts about 6% larger than all-electron ΔSCF's in PySCF."], "members": [{"member": "H_i(+1)", "note": "The S is on or near a site of its own, 2.4 Å from the nearest part of the defect, and has 3 W at 2.40 to 2.44 Å. It was chosen for its initial-state shift.", "r²SCAN": 0.52, "HSE06": 0.54, "PBEsol": 0.52}, {"member": "H_i(-1)", "note": "The S is on or near a site of its own, 1.5 Å from the nearest part of the defect, and has 1 H at 1.47 Å and 3 W at 2.42 to 2.71 Å.", "r²SCAN": -0.13, "HSE06": -0.15, "PBEsol": -0.16}], "agreement": {"margin": 0.1, "all methods": {"on_each_member's_sign": {"agree": 2, "disagree": 0}, "on_each_pair's_order": {"agree": 1, "disagree": 0}}, "HSE06 against r²SCAN": {"on_each_member's_sign": {"agree": 2, "disagree": 0}, "on_each_pair's_order": {"agree": 1, "disagree": 0}, "mean_difference": 0.0, "mean_absolute_difference_as_percent_of_the_mean_size": 6.2, "mean_absolute_difference_in_changes_between_members_as_percent_of_their_mean_size": 6.2}, "PBEsol against r²SCAN": {"on_each_member's_sign": {"agree": 2, "disagree": 0}, "on_each_pair's_order": {"agree": 1, "disagree": 0}, "mean_difference": -0.015, "mean_absolute_difference_as_percent_of_the_mean_size": 4.6, "mean_absolute_difference_in_changes_between_members_as_percent_of_their_mean_size": 4.6}}}]}